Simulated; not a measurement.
{"formula": "La6Mg2CO", "space_group": "Fm-3m", "property": "orbital make-up of the electronic states", "method": {"name": "r²SCAN, with Löwdin's projections of the states", "program": "our DFT code", "known_error": "In our tests on 61 crystals, our DFT code and VASP agreed within 0.05 eV on a centre and 1 point on a share nine times in ten, but another choice of orbitals often changes a share by 10 to 60% of itself, and typically moves a centre by 0.1 eV, or by 0.3 for an early metal's d and 0.7 for a metal's p."}, "notes": ["Our DFT code projects the states on free atoms' orbitals, made orthogonal by Löwdin's method, and our own script averages over energy, so counts and shares are approximate.", "A shell's centre is the mean energy of the middle 80% of its filled states, over all its element's atoms, and its marks are the means around their 10% and 90% points. Its count includes its share of the bonds, so a formally empty shell has one too.", "What a shell has below the lowest energy that is counted, as in the 2s bands of N, O and F, is left out, so its count can be short.", "Energies are from the Fermi level, and states are counted down to −12 eV. A shell may have gaps between its marks, so its centre is a mean and needn't be a level. Weight in a distant band can pull a mark far out, and the centre too.", "Densities of states are of both spins, and are converged to about 5%, except beside narrow peaks and in dips. Those at the Fermi level are averaged over about 0.1 eV, so beside a steep edge they take in its tail.", "The rest of the states lies in shells that aren't named, such as most elements' outer s, or in no orbital, as between the atoms. Most metals' empty p shells aren't projected on, so their neighbours' counts and shares take in part of that weight.", "The d shell of La is wide enough to take in part of the neighbours' states, so its weight in the filled states and at the Fermi level can be too high.", "The f shell of La is empty in the free atom, so its count is mixed in from other states, and its weight in the filled states and at the Fermi level depends much on the projection."], "values": {"filled_shells": {"La 5d": {"electrons_per_atom": 2.2, "centre_eV": -1.12, "lower_mark_eV": -4.1, "upper_mark_eV": -0.2}, "La 4f": {"electrons_per_atom": 0.1, "centre_eV": -1.52, "lower_mark_eV": -4.9, "upper_mark_eV": -0.2}, "C 2p": {"electrons_per_atom": 3.0, "centre_eV": -1.69, "lower_mark_eV": -2.2, "upper_mark_eV": -1.4}, "O 2p": {"electrons_per_atom": 4.8, "centre_eV": -4.7, "lower_mark_eV": -4.9, "upper_mark_eV": -3.7}}, "states_at_the_fermi_level_per_eV_per_atom": 0.88, "mean_states_per_eV_per_atom_in_ranges_from_the_fermi_level": {"−1.5 to 0 eV": 0.79, "−0.3 to 0 eV": 1.07, "0 to 0.3 eV": 0.76, "0 to 1.5 eV": 0.92}, "shares_at_the_fermi_level_percent": {"La 5d": 78, "La 4f": 5, "C 2p": 1, "the rest": 15}, "states_at_the_fermi_level_per_eV_per_atom_of_its_element": {"La 5d": 1.15, "La 4f": 0.078, "C 2p": 0.11, "O 2p": 0.024}}, "structure": {"cell": {"a": 10.433}, "sites": [["La", "24e", 0.2483, 0, 0], ["Mg", "8c", 0.25, 0.25, 0.25], ["C", "4a", 0, 0, 0], ["O", "4b", 0.5, 0.5, 0.5]], "relaxed_in": "r²SCAN", "starting_structure": "a guess, made by putting other elements into another crystal's structure, and relaxing or resizing it with learned potentials"}, "ground_state": {"method": "r²SCAN", "program": "our DFT code", "energy_above_hull_meV_per_atom": 0, "magnetic_order": "none"}, "notes_on_the_results": {"notes": ["Within 1.5 eV of the Fermi level the density of states, per eV and atom and averaged over about 0.1 eV, is highest (1.87) at the upper end of that range. Within 1.5 eV of the Fermi level it is lowest (0.27) at −1.35 eV."]}, "run_times": {"this_property": ["Our DFT code, r²SCAN single point with density of states (10 atoms, 6×6×6 k-mesh, 11×11×11 k-mesh for the density of states): 35 s on 4 vCPUs (AMD EPYC)."]}}